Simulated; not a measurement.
{"film": "amorphous In–Zn oxide (In:Zn = 2:1)", "defect": "one F in place of an O", "series": "F atoms in place of O in amorphous In–Zn oxide (In:Zn = 2:1), from site to site", "method": "Plane-wave PAW DFT in our DFT code, at the one k-point (¼, ¼, ¼) and at the film's own fixed lattice. r²SCAN found the structures, with the middle of a smooth cutoff at 330 eV in the searches and then at 540 eV. HSE06, DD-PBE0 and HISS are single points at those structures, at 510 eV. DD-PBE0 has 1/ε∞ = 0.246 of exact exchange, by the film's calculated ε∞, and HISS is a double range-separated hybrid. An even number of electrons was relaxed without spin, and then tested for a lower magnetic state in r²SCAN, but not in the hybrids. \"HSE06, relaxed\" is no single point, but has each structure converged again in HSE06. At each charge DFT relaxed starting structures about the site. Where a first round of those gave a form of the wanted sort, with an even number of electrons, a learned potential proposed more. The lowest form of that sort was taken, which needn't be the lowest in the cell. Where hops were searched, it then settled, step by step, into any lower minimum that it reaches with its charge kept, either over less than 0.2 eV or, if that minimum is no hop away, by a way no higher than its lowest hop. The film wasn't annealed about it. At +1 it's the ion F⁻ at the chosen O's site, or within 2.5 Å of it. At −1, r²SCAN searched for a form that traps two further electrons on metals, of which one lies within 4.2 Å of that site or of the ion. Where there is none, or the level (+1/−1) lies over the conduction edge, it's a shallow donor as far as this search shows, and any such trap is at most metastable. Its starts had the ion at or beside its site, so that form and level are for an ion that has had no time to diffuse away. Parting into a neutral vacancy and a distant ion is often lower, and is estimated apart, where both were calculated. That adds the vacancy's formation energy to that of the added ion that is its cell's lowest in r²SCAN, with no interaction or barrier. Charge 0 wasn't searched, since all three traps of one electron that we tested gave it to the band in a larger cell. A hop moves the defect by over 1.5 Å, or changes which anions are bonded to each other. It keeps its charge all the way, and in r²SCAN has a barrier back of at least 0.15 eV. Ways on which the charge leaves for a band weren't aimed at, and don't count. A move of under 2.5 Å counts only if the ion both loses a metal and gains one. Changing places with an O was hardly searched. A hop may only cross the void that it's in, and leaving that can take several times as much, so the lowest doesn't show how mobile it is. Its hops were aimed at places between the film's atoms. Most leave its own site vacant, though an O may move in. Those by way of a second vacancy, which may be far lower, weren't searched. A hop's barrier is r²SCAN's highest saddle over the start, with no zero-point energy or correction for images. Where it has several, those within 0.1 eV of that one were tested too, and some lower ones, as where its prefactor is large. Its rate adds the waiting time over any of them that lengthens the wait by a quarter or more in some method. An untested one may still be the slowest. A rate is along that one way, and counts no time in any minimum but the start. A hop's end may fall further. A single hop may be undone, so these aren't the activation energies of diffusion. Climbing-image nudged elastic bands (NEBs) ran towards the likeliest neighbouring minima. A saddle was sought at each hump, and any that converged was relaxed down both sides, until saddles, or NEBs with no hump, joined the two ends, or a few rounds had run. The lowest hops found are given, with each sort of end in turn. Rates are from harmonic transition-state theory with quantum modes and no thermal expansion, times Skodje and Truhlar's tunnelling factor for a parabolic barrier. A prefactor is one saddle's rate divided by exp(−barrier/kT), so it includes the zero-point energy, which the barrier leaves out. Every method's rate has r²SCAN's prefactor, in which any other mode within 15 cm⁻¹ of zero counts as 15. The modes are the whole cell's, at the lower cutoff. Structures and charges are r²SCAN's. A way that was still unjoined after a few rounds of NEBs was dropped, unless those put it under every joined hop, in which case more were run. In, Ga and Zn count as bonded to O, F or N within 2.65, 2.35 and 2.5 Å, and to Cl within 0.35 more. Two anions are bonded within 2.1 Å, or 2.3 with Cl. A metal's count of O leaves out an added O₂. Its bond to O is broken or made if it passes that length by 0.15 Å on both sides.", "film's_making": "The film is modelled by 8 cubic, periodic and stoichiometric cells of 168 atoms, with no surface and no hydrogen of their own. A learned potential cooled each from a melt, at 30 K/ps from 1,900 to 700 K, at no pressure. Most compositions were cooled more slowly, but those like this one then tend to crystallise. r²SCAN relaxed the cells to zero pressure, though a cube keeps a shear stress of about 1 GPa, and aged them: it put a vacancy (neutral, and +2) or a proton at each O, or a hydride beside each metal atom, relaxed, undid that and relaxed again, and kept any form that was over 0.04 eV lower with no O–O or metal–metal bond. A wider search can still find lower ones. A sputtered or ALD film isn't made so, and its structure may differ.", "known_errors": "At 14 sites of seven such defects in two compositions, r²SCAN's search was repeated with about twice the starts and paths. Two, of F and Cl in an O's place, found lower starts and hadn't ended. Of the others' 14 lowest barriers, eight stayed within 0.05 eV, and six fell, by 3 to 23%, so a lower hop is often missed. Converged again in cells four times as large, in r²SCAN at the lower cutoff, 13 barriers moved by 0.06 eV (root mean square; 4% of their mean), and one of them by about 20%. Another, which moves 26 atoms, didn't converge there. At the same structures, 94 r²SCAN barriers, none of them O₂'s, differed in VASP by 0.05 eV (root mean square; 4% of their mean), and the oxide ion's by 9%. Against the RPA at the same structures, 131 barriers of F, Cl, N₂ and the oxide ion differed by 8% in r²SCAN, 4% in HSE06, 5% in DD-PBE0 and 14% in HISS (root mean squares, over their mean of 1.3 eV). These defects' prefactors weren't tested, and nor was the harmonic approximation.", "lab_check": "We know of no measured barrier or rate that is surely this defect's, so these values are unchecked.", "cell": {"atoms": "In48 Zn24 O96", "side_Å": 13.03, "film's_density_g/cm³": 6.48}, "site": "cell 3, site 109 (In4), an O that was chosen at random, apart from its cell's others", "charges": [{"charge": "+1", "start": {"it_is": "a fluoride ion", "its_anions": [{"atom": "F", "its_metals_(and_how_many_O_each_has)": "In at 2.22 Å (5 O), In at 2.42 Å (5 O), In at 2.45 Å (5 O), In at 2.49 Å (5 O)", "Bader_charge_e": -0.81}]}, "search": "18 relaxations at neighbouring places, 28 NEBs and 22 saddles, some of which may be the same", "hops": [{"hop": "F moves to another place", "its_move_Å": 2.59, "its_metals": {"kept": "In", "lost": "In3", "gained": "In"}, "from_its_site_at_the_start_and_the_end_Å": [0.1, 2.6], "an_O_ends_within_1_Å_of_where_it_was": false, "saddles_on_the_way": 4, "at_the_highest": "a rearrangement on the way", "film's_change": {"furthest_move": "F by 2.59 Å", "move_over_0.5_Å": "1 F, 4 O, 2 In and 1 Zn", "bonds_broken": "4 In–O", "bonds_made": "5 In–O"}, "saddle": {"its_unstable_mode_moves_most": "In", "its_anions": [{"atom": "F", "its_metals_(and_how_many_O_each_has)": "In at 2.17 Å (5 O), In at 2.17 Å (4 O)", "Bader_charge_e": -0.78}], "atoms_within_3.5_Å_of_the_moving_F_xyz": "F 0.00 0.00 0.00; In -0.04 0.24 -2.15; In -1.81 1.14 0.38; O -0.73 0.39 2.57; O -2.17 0.40 -1.56; O 1.10 2.05 -1.40; O -0.66 -1.92 -2.05; O -2.85 -0.61 0.91; O 2.21 -1.37 1.62; In -2.37 -1.78 -0.81; O 1.89 1.82 1.71; In 3.04 0.38 0.78; Zn 0.82 -1.18 2.87", "imaginary_wavenumber_cm⁻¹": 72}, "end": {"it_is": "a fluoride ion", "its_anions": [{"atom": "F", "its_metals_(and_how_many_O_each_has)": "In at 2.13 Å (4 O), In at 2.16 Å (5 O)", "Bader_charge_e": -0.78}]}, "end_over_the_start_eV": {"r²SCAN": 1.4, "HSE06": 1.43, "DD-PBE0": 1.44, "HISS": 1.57, "HSE06, relaxed": 1.42}, "barrier_eV": {"r²SCAN": 1.56, "HSE06": 1.62, "DD-PBE0": 1.62, "HISS": 1.81, "HSE06, relaxed": 1.6}, "barrier's_range_across_methods": {"eV": 0.25, "percent_of_their_mean": 15}, "zero-point_change_eV": -0.02, "rates": {"100 °C": {"prefactor_THz": 8.9, "log10_of_the_rate_per_second": {"r²SCAN": -8.1, "HSE06": -8.9, "DD-PBE0": -9.0, "HISS": -11.5, "HSE06, relaxed": -8.7}, "range_in_decades": 3.4}, "250 °C": {"prefactor_THz": 8.5, "log10_of_the_rate_per_second": {"r²SCAN": -2.1, "HSE06": -2.7, "DD-PBE0": -2.7, "HISS": -4.5, "HSE06, relaxed": -2.5}, "range_in_decades": 2.4}, "400 °C": {"prefactor_THz": 8.3, "log10_of_the_rate_per_second": {"r²SCAN": 1.3, "HSE06": 0.8, "DD-PBE0": 0.8, "HISS": -0.6, "HSE06, relaxed": 0.9}, "range_in_decades": 1.9}}}], "barriers_of_the_other_hops_that_were_found,_in_r²SCAN_at_the_lower_cutoff_eV": [1.83, 2.57], "notes": ["r²SCAN's search also met a minimum 0.67 eV under the start, with the defect 2.9 Å away and 4 of the atoms moved by over 0.5 Å."]}], "note_on_the_runs": "A run of rough relaxations has up to four, with the time of all and the steps of the longest.", "run_times": ["rough r²SCAN relaxations of a search, in our DFT code, 5 runs (168 atoms): 412 to 1,360 s each on 4 vCPUs (AMD EPYC, Intel Xeon).", "rough r²SCAN bands, with their saddles and descents, in our DFT code, 28 runs (168 atoms): 233 to 3,647 s each on 4 vCPUs (AMD EPYC, Intel Xeon).", "r²SCAN saddle search and single point, in our DFT code (168 atoms): 365 s on 8 vCPUs (Intel Xeon).", "single points in HSE06, DD-PBE0, HISS, with the search for lower states, in our DFT code, 2 runs (168 atoms): 42 to 45 s each on one H100.", "HSE06 saddle search and single point, in our DFT code (168 atoms): 31 s on one H100.", "r²SCAN relaxation and single point, in our DFT code (168 atoms): 168 s on 8 vCPUs (AMD EPYC).", "HSE06 relaxation and single point, in our DFT code (168 atoms): 27 s on one H100.", "the whole cell's rough r²SCAN force constants, by finite differences, in our DFT code, 3 runs (168 atoms): 210 to 235 s each on one H100.", "single points in r²SCAN, HSE06, DD-PBE0, HISS, with the search for lower states, in our DFT code, 2 runs (168 atoms): 41 s each on one H100."]}